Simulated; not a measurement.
{"subject": "Diffusion of O as an interstitial along the Σ3 (111)[1-10] symmetric tilt boundary of IrAl (CsCl type)", "series": ["Interstitials diffusing along the Σ3 (111)[1-10] symmetric tilt boundary of IrAl (CsCl type), in which the moving element changes", "Diffusion of O as an interstitial along grain boundaries of IrAl (CsCl type), in which the boundary changes"], "method": "Plane-wave PAW r²SCAN, at a cutoff of 570 eV, with no spin–orbit coupling, zero-point energy, tunnelling or entropy. The periodic cell has 128 sites and one defect, 8.5 Å from its images. Its size is fixed, as are the atoms at its second boundary, 14.5 Å away. The perfect crystal's cell has 128 sites, and meshes that are about as dense. The perfect crystal's lowest form was also relaxed in r²SCAN in a cell of 432 sites. That changes its lowest energy by -0.19 eV in r²SCAN, and the segregation energies count from there. PBEsol and RPBE take r²SCAN's change. The perfect crystal's barriers are still the smaller cell's. A learned potential proposed the defect's forms and the hops between them, some of several atoms at once, within about 4.5 Å of the boundary. An optimiser of ours then relaxed on r²SCAN's forces the forms that might be lowest, and the forms and saddles of the lowest routes, aiming at 0.03 eV/Å, on 6 k-points and with a Gaussian smearing of 0.25 eV. Those runs had no spin. Hops in which atoms pass from site to site in a ring round the cell, or that take an antisite about half its width from the rest of the defect, were left out. Each relaxed hop was traced from end to end, in steps that move no atom by more than about 1 Å, so a short one may have no points but its ends and its top. No frequencies were calculated. Each energy is a single point on 32 k-points, with a search for lower electronic states, extrapolated from a smearing of 0.15 eV. There the program solves a few k-points and interpolates to the rest, and the search's trials take a coarser mesh. The other methods are such single points on r²SCAN's deciding structures, on 32 k-points, scaled to their own volume of IrAl: PBEsol (510 eV, lengths × 0.9984) and RPBE (510 eV, lengths × 1.0128). Lengths, charges and moments are r²SCAN's. A route is a chain of hops that carries O on without end, at least partly along the named direction, and its migration barrier is its highest point over that defect's lowest form. Each migration barrier counts from the lowest state in its own cell, so where the boundary binds the mover it can have a higher one than the crystal and still carry more.", "known_errors": "In random cases without a gap, a second search, twice as hard and on another potential, changed the easiest direction's value by 0.03 eV on average (2% of the mean value), and by over 0.1 eV in 4 of 32, and the other direction's by 0.02 eV on average (1% of the mean value), and by over 0.1 eV in 3 of 32. In tests, mostly of metals' grain boundaries, a new search in a cell of about twice the area changed the easiest direction's value by 0.15 eV on average (8% of the mean value), and by over 0.1 eV in 7 of 12, and the other direction's by 0.13 eV on average (6% of the mean value), and by over 0.1 eV in 3 of 11. One ordered boundary or interface at 0 K isn't a real one, which is more disordered and has many routes. Perfect IrAl is barely stable against vacancies, and in r²SCAN slightly unstable. ", "lab_check": "Too few measurements could be compared to pass or fail our migration barriers in conducting compounds. The mean error of r²SCAN was 1.56 eV for 3 loosely measured activation energies of guests in films of TiN (205% of their size, with all of ours too high). Such measurements disagree widely, and a film may have open gaps between its grains.", "clean_boundary": {"method": "r²SCAN", "crystal": "CsCl type", "sigma": 3, "disorientation_deg": 60.0, "energy_J_m2": 1.556, "excess_volume_A": 0.63, "work_of_separation_J_m2": 3.53, "roomiest_hole_radius_A": 2.11, "roomiest_hole_radius_in_the_bulk_A": 1.67, "repeat_in_coincidence_cells": 1, "found_by": "A search of 949 trials on interatomic potentials, ranked by the learned PET-MAD, varied the grains' slide, the boundary's number of atoms and its repeat, at the crystal's composition. r²SCAN relaxed the lowest candidates, and this is the lowest of those that ended soundly, or the simplest that ties with it."}, "doubts": ["Some of these results are doubtful; see the notes after them."], "in_the_perfect_crystal": [{"defect": "O as an interstitial", "searched": {"PET-MAD": {"starts": 19, "forms": 1, "paths": 17}, "r²SCAN": {"forms": 1, "paths": 2, "further_tops_looked_at": 1}}, "forms": [{"form": "A", "O": {"neighbours_A": {"Al": [1.8, 1.8], "Ir": [2.0, 2.01]}, "next_atom_beyond_those_A": 2.67, "Voronoi_volume_A3": 9.0, "Bader_charge_e": -1.49}, "over_the_lowest_form_eV": {"r²SCAN": 0.0}}], "main_hops": [{"hop": 1, "between_forms": ["A", "A"], "atoms_that_move_A": [["O", 1.12]], "O_at_the_top": {"neighbours_A": {"Al": [1.74, 1.74]}, "next_atom_beyond_those_A": 2.11, "Voronoi_volume_A3": 9.5, "Bader_charge_e": -1.51}, "top_over_its_two_ends_eV": {"r²SCAN": [0.26, 0.26]}, "top_over_the_lowest_form_eV": {"r²SCAN": 0.26}}, {"hop": 2, "between_forms": ["A", "A"], "atoms_that_move_A": [["O", 1.0]], "O_at_the_top": {"neighbours_A": {"Al": [1.8, 2.08, 2.09], "Ir": [1.97, 1.97]}, "next_atom_beyond_those_A": 2.62, "Voronoi_volume_A3": 8.7, "Bader_charge_e": -1.53}, "top_over_its_two_ends_eV": {"r²SCAN": [0.26, 0.26]}, "top_over_the_lowest_form_eV": {"r²SCAN": 0.26}}], "lowest_route_in_any_direction": {"hops_in_a_repeat": 4, "repeat_A": 2.99, "highest_hop": 2, "migration_barrier_eV": {"r²SCAN": 0.26, "PBEsol": 0.29, "RPBE": 0.25}}}], "at_the_boundary": [{"defect": "O as an interstitial", "searched": {"PET-MAD": {"starts": 38, "forms": 4, "paths": 45}, "r²SCAN": {"forms": 2, "paths": 3, "further_tops_looked_at": 1}}, "forms": [{"form": "A", "O": {"height_A": 0.05, "neighbours_A": {"Al": [1.88, 1.9, 2.0], "Ir": [2.2]}, "next_atom_beyond_those_A": 2.96, "Voronoi_volume_A3": 12.9, "Bader_charge_e": -1.66}, "atoms_between_sites": ["Ir", "O"], "host_atoms_well_off_their_sites": 1, "over_the_lowest_form_eV": {"r²SCAN": 0.0}}, {"form": "B", "O": {"height_A": 0.16, "neighbours_A": {"Al": [1.84, 2.03], "Ir": [2.08, 2.13]}, "next_atom_beyond_those_A": 2.52, "Voronoi_volume_A3": 11.3, "Bader_charge_e": -1.41}, "over_the_lowest_form_eV": {"r²SCAN": 0.11}}], "main_hops": [{"hop": 1, "between_forms": ["B", "B"], "atoms_that_move_A": [["O", 1.29]], "O_at_the_top": {"height_A": 0.01, "neighbours_A": {"Al": [2.07, 2.11, 2.31, 2.32], "Ir": [2.14, 2.14]}, "next_atom_beyond_those_A": 3.3, "Voronoi_volume_A3": 10.7, "Bader_charge_e": -1.49}, "top_over_its_two_ends_eV": {"r²SCAN": [0.54, 0.54]}, "top_over_the_lowest_form_eV": {"r²SCAN": 0.65}}, {"hop": 2, "between_forms": ["B", "B"], "atoms_that_move_A": [["O", 1.73]], "O_at_the_top": {"height_A": 0.0, "neighbours_A": {"Al": [1.74], "Ir": [1.98, 1.98]}, "next_atom_beyond_those_A": 2.93, "Voronoi_volume_A3": 12.8, "Bader_charge_e": -1.24}, "top_over_its_two_ends_eV": {"r²SCAN": [0.56, 0.56]}, "top_over_the_lowest_form_eV": {"r²SCAN": 0.67}}, {"hop": 3, "between_forms": ["B", "B"], "atoms_that_move_A": [["O", 1.28]], "O_at_the_top": {"height_A": 0.34, "neighbours_A": {"Al": [1.83, 1.88]}, "next_atom_beyond_those_A": 2.25, "Voronoi_volume_A3": 11.0, "Bader_charge_e": -1.5}, "top_over_its_two_ends_eV": {"r²SCAN": [0.57, 0.57]}, "top_over_the_lowest_form_eV": {"r²SCAN": 0.68}}], "lowest_route_along_[1-10]": {"hops_in_a_repeat": 4, "repeat_A": {"[1-10]": 2.12, "[11-2]": 3.67}, "highest_hop": 3, "migration_barrier_eV": {"r²SCAN": 0.68, "PBEsol": 0.58, "RPBE": 0.69}}, "lowest_route_along_[11-2]": {"hops_in_a_repeat": 4, "repeat_A": {"[1-10]": 2.12, "[11-2]": 3.67}, "highest_hop": 3, "migration_barrier_eV": {"r²SCAN": 0.68, "PBEsol": 0.58, "RPBE": 0.69}}}], "result": {"in the perfect crystal": {"migration_barrier_eV": {"r²SCAN": 0.26, "PBEsol": 0.29, "RPBE": 0.25}}, "along [1-10]": {"migration_barrier_eV": {"r²SCAN": 0.68, "PBEsol": 0.58, "RPBE": 0.69}}, "along [11-2]": {"migration_barrier_eV": {"r²SCAN": 0.68, "PBEsol": 0.58, "RPBE": 0.69}}, "segregation_energy_eV_negative_if_bound": {"r²SCAN": -2.46, "PBEsol": -2.13, "RPBE": -2.19}, "easiest_top_over_the_lowest_state_in_the_perfect_crystal_eV": {"r²SCAN": -1.79, "PBEsol": -1.55, "RPBE": -1.5}, "easiest_direction_less_the_perfect_crystal_eV": {"r²SCAN": 0.42, "PBEsol": 0.29, "RPBE": 0.44}, "agreement": "The methods agree on the sign. In r²SCAN, PBEsol and RPBE the migration barrier is higher along the boundary. They span 0.15 eV, or 34% of the largest.", "with_the_segregation_energy_counted": {"about": "That difference plus the segregation energy is the change in the activation energy of the flux that this defect carries, while it's dilute and in equilibrium with the perfect crystal. A strongly bound one soon fills its sites, and then gains less. Another defect may carry more.", "easiest_direction_less_the_perfect_crystal_eV": {"r²SCAN": -2.04, "PBEsol": -1.84, "RPBE": -1.75}, "agreement": "The methods agree on the sign. In r²SCAN, PBEsol and RPBE that flux has a lower activation energy along the boundary. They span 0.29 eV, or 14% of the largest."}, "log10_rates": {"about": "The common logarithm of (kT/h) exp(−E/kT), per second, with that migration barrier as E. The prefactor is assumed, and entropies and correlation are left out, so it may be off by a few powers of ten. It's for a defect that is already there.", "at_100_C": {"easiest direction": {"r²SCAN": 3.7, "PBEsol": 5.1, "RPBE": 3.6, "spread": 1.5}, "perfect crystal": {"r²SCAN": 9.4, "PBEsol": 9.0, "RPBE": 9.5, "spread": 0.5}}, "at_400_C": {"easiest direction": {"r²SCAN": 8.1, "PBEsol": 8.8, "RPBE": 8.0, "spread": 0.8}, "perfect crystal": {"r²SCAN": 11.2, "PBEsol": 11.0, "RPBE": 11.3, "spread": 0.3}}}}, "structures": {"of": "O as an interstitial, at the boundary, relaxed in r²SCAN", "cell_A": [[8.4672, 0.0, 0.0], [4.2336, 7.3328, 0.0], [0.0, 0.0, 28.9184]], "boundary_at_z_A": 14.46, "symbols": "Al Ir Al Al Ir Al Ir Al Al Ir Al Ir Al Al Ir Al Ir Al Al Ir Ir Al Ir Al Ir Al Ir Al Ir Al Ir Al Ir Al Ir Al Ir Al Ir Al Ir Al Ir Al Ir Al Ir Ir Al Ir Al Ir Al Ir Al Ir Al Ir Al Ir Al Ir Al Ir Al Ir Al Ir Al Ir Al Ir Al Ir Ir Al Ir Al Ir Al Ir Al Ir Al Ir Al Ir Al Ir Al Ir Al Ir Al Ir Al Ir Al Ir Al Ir Ir Al Ir Al Ir Al Ir Al Ir Al Ir Al Ir Al Ir Al Ir Al Ir Al Ir Al Ir Al Ir Al Ir O", "lowest_form_A": [[3.18, 0.61, 0.0], [3.18, 3.06, 1.29], [1.06, 1.83, 1.96], [1.06, 1.83, 26.96], [3.18, 3.06, 27.63], [5.29, 4.28, 0.0], [5.29, 6.72, 1.29], [3.18, 5.5, 1.96], [3.18, 5.5, 26.96], [5.29, 6.72, 27.63], [7.41, 0.61, 0.0], [7.41, 3.06, 1.29], [5.29, 1.83, 1.96], [5.29, 1.83, 26.96], [7.41, 3.06, 27.63], [9.53, 4.28, 0.0], [9.53, 6.72, 1.29], [7.41, 5.5, 1.96], [7.41, 5.5, 26.96], [9.53, 6.72, 27.63], [3.17, 0.61, 2.96], [3.17, 3.06, 3.77], [1.05, 1.83, 4.64], [3.17, 0.61, 5.48], [3.16, 3.06, 6.35], [1.05, 1.83, 7.22], [3.17, 0.61, 8.05], [3.15, 3.06, 8.94], [1.05, 1.83, 9.77], [3.14, 0.62, 10.77], [3.14, 3.05, 11.47], [1.25, 1.68, 12.77], [5.34, 1.95, 14.44], [3.18, 3.49, 14.42], [3.44, 0.51, 15.81], [1.14, 1.71, 16.12], [3.16, 3.06, 17.48], [3.18, 0.61, 18.26], [1.08, 1.83, 19.15], [3.18, 3.06, 19.99], [3.19, 0.61, 20.88], [1.07, 1.83, 21.7], [3.18, 3.06, 22.57], [3.18, 0.61, 23.45], [1.07, 1.83, 24.28], [3.18, 3.06, 25.15], [3.18, 0.61, 25.96], [5.29, 4.28, 2.95], [5.29, 6.72, 3.77], [3.17, 5.5, 4.64], [5.29, 4.28, 5.47], [5.28, 6.72, 6.35], [3.17, 5.5, 7.19], [5.29, 4.28, 8.04], [5.28, 6.73, 8.94], [3.17, 5.5, 9.72], [5.29, 4.29, 10.63], [5.29, 6.76, 11.47], [3.18, 5.55, 12.39], [5.33, 4.35, 13.11], [5.0, 6.63, 14.42], [5.27, 4.31, 15.8], [3.19, 5.53, 16.52], [5.34, 6.75, 17.41], [5.32, 4.29, 18.28], [3.21, 5.5, 19.18], [5.31, 6.73, 19.96], [5.31, 4.28, 20.88], [3.2, 5.5, 21.72], [5.31, 6.72, 22.57], [5.3, 4.28, 23.45], [3.18, 5.5, 24.28], [5.3, 6.72, 25.14], [5.3, 4.28, 25.96], [7.41, 0.61, 2.95], [7.41, 3.06, 3.77], [5.28, 1.83, 4.63], [7.4, 0.61, 5.46], [7.4, 3.06, 6.34], [5.28, 1.84, 7.16], [7.4, 0.62, 8.04], [7.41, 3.06, 8.93], [5.27, 1.83, 9.69], [7.42, 0.62, 10.62], [7.41, 3.06, 11.43], [5.23, 1.83, 12.13], [7.33, 0.65, 13.1], [7.55, 3.22, 14.42], [7.33, 0.6, 15.78], [5.31, 1.85, 16.81], [7.44, 3.05, 17.48], [7.46, 0.6, 18.27], [5.31, 1.83, 19.24], [7.44, 3.06, 19.98], [7.43, 0.61, 20.88], [5.31, 1.84, 21.76], [7.42, 3.06, 22.57], [7.42, 0.61, 23.45], [5.3, 1.83, 24.29], [7.42, 3.06, 25.15], [7.41, 0.61, 25.96], [9.52, 4.28, 2.95], [9.52, 6.72, 3.77], [7.4, 5.5, 4.64], [9.52, 4.28, 5.46], [9.52, 6.72, 6.34], [7.4, 5.5, 7.2], [9.51, 4.28, 8.04], [9.51, 6.72, 8.92], [7.39, 5.52, 9.75], [9.51, 4.27, 10.61], [9.49, 6.72, 11.42], [7.41, 5.53, 12.39], [9.54, 4.28, 13.08], [9.61, 6.56, 14.46], [9.56, 4.22, 15.81], [7.43, 5.48, 16.44], [9.57, 6.7, 17.53], [9.54, 4.27, 18.3], [7.42, 5.5, 19.16], [9.55, 6.71, 20.01], [9.54, 4.28, 20.88], [7.42, 5.5, 21.72], [9.54, 6.72, 22.58], [9.54, 4.28, 23.45], [7.42, 5.5, 24.28], [9.53, 6.72, 25.15], [9.53, 4.28, 25.97], [1.78, 0.88, 14.41]], "top_of_the_easiest_route_A": [[3.18, 0.61, 0.0], [3.18, 3.06, 1.29], [1.06, 1.83, 1.96], [1.06, 1.83, 26.96], [3.18, 3.06, 27.63], [5.29, 4.28, 0.0], [5.29, 6.72, 1.29], [3.18, 5.5, 1.96], [3.18, 5.5, 26.96], [5.29, 6.72, 27.63], [7.41, 0.61, 0.0], [7.41, 3.06, 1.29], [5.29, 1.83, 1.96], [5.29, 1.83, 26.96], [7.41, 3.06, 27.63], [9.53, 4.28, 0.0], [9.53, 6.72, 1.29], [7.41, 5.5, 1.96], [7.41, 5.5, 26.96], [9.53, 6.72, 27.63], [3.17, 0.61, 2.97], [3.18, 3.06, 3.78], [1.06, 1.84, 4.66], [3.18, 0.62, 5.49], [3.18, 3.06, 6.38], [1.06, 1.84, 7.23], [3.17, 0.62, 8.08], [3.18, 3.06, 8.97], [1.06, 1.84, 9.8], [3.18, 0.62, 10.67], [3.19, 3.06, 11.5], [1.06, 1.85, 12.51], [3.11, 0.6, 13.17], [3.07, 3.15, 14.48], [3.06, 0.6, 15.76], [1.06, 1.85, 16.47], [3.2, 3.04, 17.43], [3.19, 0.61, 18.26], [1.06, 1.82, 19.13], [3.18, 3.04, 19.95], [3.18, 0.6, 20.84], [1.06, 1.83, 21.7], [3.18, 3.05, 22.54], [3.18, 0.61, 23.43], [1.06, 1.83, 24.26], [3.18, 3.05, 25.14], [3.18, 0.61, 25.95], [5.29, 4.28, 2.97], [5.29, 6.72, 3.78], [3.18, 5.5, 4.66], [5.29, 4.28, 5.49], [5.29, 6.73, 6.37], [3.18, 5.51, 7.22], [5.29, 4.29, 8.08], [5.29, 6.73, 8.97], [3.18, 5.51, 9.79], [5.29, 4.29, 10.68], [5.29, 6.74, 11.49], [3.18, 5.5, 12.49], [5.29, 4.3, 13.18], [5.3, 6.72, 14.44], [5.3, 4.25, 15.74], [3.2, 5.49, 16.45], [5.3, 6.68, 17.48], [5.3, 4.25, 18.25], [3.17, 5.49, 19.13], [5.3, 6.71, 19.97], [5.3, 4.27, 20.84], [3.18, 5.49, 21.7], [5.3, 6.72, 22.55], [5.29, 4.27, 23.43], [3.18, 5.5, 24.26], [5.29, 6.72, 25.14], [5.29, 4.28, 25.95], [7.41, 0.61, 2.97], [7.41, 3.06, 3.78], [5.29, 1.84, 4.66], [7.41, 0.62, 5.49], [7.41, 3.06, 6.38], [5.29, 1.84, 7.22], [7.41, 0.62, 8.08], [7.41, 3.06, 8.97], [5.29, 1.85, 9.79], [7.41, 0.63, 10.67], [7.4, 3.06, 11.5], [5.29, 1.86, 12.48], [7.47, 0.59, 13.17], [7.52, 3.15, 14.49], [7.54, 0.6, 15.77], [5.3, 1.78, 16.21], [7.4, 3.04, 17.43], [7.41, 0.61, 18.26], [5.3, 1.82, 19.12], [7.41, 3.04, 19.95], [7.41, 0.6, 20.84], [5.3, 1.83, 21.68], [7.41, 3.05, 22.54], [7.41, 0.61, 23.43], [5.29, 1.83, 24.26], [7.41, 3.05, 25.14], [7.41, 0.61, 25.95], [9.52, 4.28, 2.97], [9.52, 6.72, 3.78], [7.41, 5.5, 4.66], [9.53, 4.28, 5.49], [9.52, 6.73, 6.37], [7.41, 5.51, 7.22], [9.53, 4.29, 8.08], [9.53, 6.73, 8.95], [7.4, 5.51, 9.79], [9.53, 4.28, 10.66], [9.53, 6.73, 11.44], [7.4, 5.51, 12.49], [9.53, 4.32, 13.13], [9.54, 6.5, 14.57], [9.53, 4.27, 15.8], [7.39, 5.49, 16.45], [9.53, 6.75, 17.39], [9.53, 4.27, 18.26], [7.42, 5.49, 19.13], [9.53, 6.72, 19.95], [9.53, 4.27, 20.84], [7.41, 5.49, 21.7], [9.53, 6.72, 22.54], [9.53, 4.27, 23.43], [7.41, 5.5, 24.26], [9.53, 6.72, 25.14], [9.53, 4.28, 25.95], [5.3, 0.94, 14.12]]}, "notes_on_the_results": {"doubts": ["For O as an interstitial, at the boundary: its lowest form also has Ir of the clean cell over 0.7 Å from any site, as when the guest pushes an atom aside or takes its place. Its routes don't pass that form, so its barriers assume equilibrium between the forms, and leaving it may take more."]}, "run_times": ["search for forms and paths on the learned potential PET-MAD, 2 runs (129 atoms): 2 to 431 s each on 16 vCPUs (AMD EPYC, Intel Xeon).", "r²SCAN relaxations of forms, paths and saddles in the DFT code, 9 runs (129 atoms): 381 to 1,153 s each on 8 vCPUs (AMD EPYC, AMD EPYC 9755, Intel Xeon).", "search for forms and paths on the learned potential PET-MAD, 7 runs (129 atoms): 3 to 559 s each on 8 vCPUs (AMD EPYC).", "r²SCAN single point, with a search for lower electronic states, in the DFT code, 4 runs (129 to 433 atoms): 40 to 115 s each on one H100.", "r²SCAN single point, with a search for lower electronic states, in the DFT code, 8 runs (128 to 129 atoms): 238 to 689 s each on 16 vCPUs (AMD EPYC, AMD EPYC 9755, AMD EPYC 9R45, Intel Xeon).", "PBEsol stresses of the perfect crystal, for its lattice, in the DFT code (2 atoms): 8 s on 16 vCPUs (AMD EPYC).", "PBEsol single point, with a search for lower electronic states, in the DFT code (129 atoms): 22 s on one H100.", "PBEsol single point, with a search for lower electronic states, in the DFT code, 7 runs (128 to 129 atoms): 93 to 512 s each on 16 vCPUs (AMD EPYC, AMD EPYC 9R45, Intel Xeon, Intel Xeon 6975P-C).", "RPBE stresses of the perfect crystal, for its lattice, in the DFT code (2 atoms): 8 s on 16 vCPUs (AMD EPYC).", "RPBE single point, with a search for lower electronic states, in the DFT code (129 atoms): 25 s on one H100.", "RPBE single point, with a search for lower electronic states, in the DFT code, 7 runs (128 to 129 atoms): 81 to 663 s each on 16 vCPUs (AMD EPYC, Intel Xeon, Intel Xeon Platinum 8488C).", "r²SCAN single point, with a search for lower electronic states, in the DFT code (128 atoms): 44 s on one H200.", "r²SCAN relaxation (129 atoms): 156 s on 8 vCPUs (AMD EPYC).", "r²SCAN relaxation (433 atoms): 26 s on one H100."]}